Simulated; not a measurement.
{"series": "Wet etching by HO₂⁻, as an oxidant, with 3 further water molecules: Ge–SiH₃, with H or SiH₃ on the centre", "what_changes": "the number of SiH₃ groups on the centre", "about": "These values are gathered from the members' own records, and the series may have further members that aren't given here. A pair of members is compared in the methods that have both. The methods disagree on it if two put it in opposite orders, each by more than any stated margin, and it's otherwise too close to tell if one is within that margin. Signs are counted likewise. A percentage is null where the mean size is within the margin. Agreement between methods doesn't show that they're right.", "quantities": [{"quantity": "the free-energy barrier at 25 °C, in kJ/mol, as the largest rise from the separate reactants, their complex or an intermediate", "methods_and_checks": ["Each cluster is a free molecule, whose name gives the bond that breaks after a dash, or as atoms 1 and 2 of its SMILES, and one step's rate isn't a film's etch rate. The functionals' values are def2-TZVPD single points by PySCF 2.15.1, in SMD water unless another continuum is named, on B3LYP-D4's structures, which a learned potential proposed, and with B3LYP-D4's vibrations. Any CCSD(T) is Psi4 1.11's DLPNO, with MP2's correction to the basis limit and ωB97M-V's solvation. The separate reactants are the cluster alone, and the etchant with its waters, each at 1 mol/L but for water, which is pure. Every method's barrier is along the path whose top is the lowest found by ωB97M-V, though it may start from a minimum beside that path, and every method's highest free energy is on that same path, which needn't be the lowest by the other methods. These calculations missed their check against measurements. ωB97M-V's barriers are 13 kJ/mol (17%) off on average for molecules in water, and order 49 of 53 clearly different pairs rightly, but its differences are about as far off as the measured ones are large. Against films' etch rates it's 27 kJ/mol (30%) off for Si, Ge and their compounds, and 44 (54%) too low for metals' oxides. It orders only 24 of 35 clear pairs of films rightly, and wrongly makes nitride faster than silica in dilute HF, and Ge slower than Si in H₂O₂.", "In our oxidations by peroxides, ωB97M-V is on average 14 kJ/mol (about 12% of the barrier) above CCSD(T) at 100 highest saddles whose O–O is over 1.7 Å, by up to 49, but on average level with it at 292 shorter ones. So a barrier with a long O–O is probably too high, and its choice between two mechanisms with unlike O–O lengths is unreliable.", "The products' complex is the lowest oxidised form that was found, which may lie further steps beyond the last saddle."], "members": [{"member": "GeH₃–SiH₃", "note": "Oxidation in several steps.", "ωB97M-V": 60.6, "PBE0-D3(BJ)": 53.6, "r²SCAN-D4": 42.9, "LC-ωPBE-D3(BJ)": 85.0, "CCSD(T)": 52.1, "ωB97M-V in C-PCM": 47.9}, {"member": "GeH₂(SiH₃)–SiH₃", "note": "Oxidation in several steps.", "ωB97M-V": 57.6, "PBE0-D3(BJ)": 50.1, "r²SCAN-D4": 46.1, "LC-ωPBE-D3(BJ)": 84.0, "CCSD(T)": 52.4, "ωB97M-V in C-PCM": 50.2}, {"member": "GeH(SiH₃)₂–SiH₃", "note": "Oxidation in several steps.", "ωB97M-V": 54.1, "r²SCAN-D4": 47.5, "LC-ωPBE-D3(BJ)": 97.7, "ωB97M-V in C-PCM": 50.7}, {"member": "Ge(SiH₃)₃–SiH₃", "note": "Oxidation in several steps. Its record lists a doubt.", "ωB97M-V": 47.1, "PBE0-D3(BJ)": 50.5, "r²SCAN-D4": 46.7, "LC-ωPBE-D3(BJ)": 84.5, "ωB97M-V in C-PCM": 45.0}]}, {"quantity": "the path's highest free energy above the separate reactants at 25 °C, in kJ/mol", "methods_and_checks": ["Each cluster is a free molecule, whose name gives the bond that breaks after a dash, or as atoms 1 and 2 of its SMILES, and one step's rate isn't a film's etch rate. The functionals' values are def2-TZVPD single points by PySCF 2.15.1, in SMD water unless another continuum is named, on B3LYP-D4's structures, which a learned potential proposed, and with B3LYP-D4's vibrations. Any CCSD(T) is Psi4 1.11's DLPNO, with MP2's correction to the basis limit and ωB97M-V's solvation. The separate reactants are the cluster alone, and the etchant with its waters, each at 1 mol/L but for water, which is pure. Every method's barrier is along the path whose top is the lowest found by ωB97M-V, though it may start from a minimum beside that path, and every method's highest free energy is on that same path, which needn't be the lowest by the other methods. These calculations missed their check against measurements. ωB97M-V's barriers are 13 kJ/mol (17%) off on average for molecules in water, and order 49 of 53 clearly different pairs rightly, but its differences are about as far off as the measured ones are large. Against films' etch rates it's 27 kJ/mol (30%) off for Si, Ge and their compounds, and 44 (54%) too low for metals' oxides. It orders only 24 of 35 clear pairs of films rightly, and wrongly makes nitride faster than silica in dilute HF, and Ge slower than Si in H₂O₂.", "In our oxidations by peroxides, ωB97M-V is on average 14 kJ/mol (about 12% of the barrier) above CCSD(T) at 100 highest saddles whose O–O is over 1.7 Å, by up to 49, but on average level with it at 292 shorter ones. So a barrier with a long O–O is probably too high, and its choice between two mechanisms with unlike O–O lengths is unreliable.", "The products' complex is the lowest oxidised form that was found, which may lie further steps beyond the last saddle."], "members": [{"member": "GeH₃–SiH₃", "ωB97M-V": 60.6, "PBE0-D3(BJ)": 53.6, "r²SCAN-D4": 42.9, "LC-ωPBE-D3(BJ)": 85.0, "CCSD(T)": 52.1, "ωB97M-V in C-PCM": 47.9}, {"member": "GeH₂(SiH₃)–SiH₃", "ωB97M-V": 57.6, "PBE0-D3(BJ)": 50.1, "r²SCAN-D4": 46.1, "LC-ωPBE-D3(BJ)": 84.0, "CCSD(T)": 52.4, "ωB97M-V in C-PCM": 50.2}, {"member": "GeH(SiH₃)₂–SiH₃", "ωB97M-V": 54.1, "r²SCAN-D4": 47.5, "LC-ωPBE-D3(BJ)": 97.7, "ωB97M-V in C-PCM": 50.7}, {"member": "Ge(SiH₃)₃–SiH₃", "ωB97M-V": 47.1, "PBE0-D3(BJ)": 50.5, "r²SCAN-D4": 46.7, "LC-ωPBE-D3(BJ)": 84.5, "ωB97M-V in C-PCM": 45.0}]}]}